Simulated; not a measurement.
{"material": "I4₁/amd YPO₄(110) on Pbcm CaNb₂O₄(010)", "family": "junctions of semiconductors and insulators", "design": {"substrate": "CaNb2O4", "film": "YPO4", "fit": 1}, "method": "One abrupt interface between two stoichiometric slabs in vacuum, at 0 K, with the film strained to the substrate. Indices are on the axes of each space group's standard setting. Each crystal was relaxed beforehand in r²SCAN+rVV10 in VASP. The learned potential PET-MAD ranked its faces and endings, and with D3 chose the arrangement, and but for magnetic metals and some other magnets set the film's thinning and inner displacements and each slab's far face, which DFT holds as they are. r²SCAN+rVV10 in our DFT code (PAW, 480 eV, dipole correction) relaxed up to 6 Å on each side of the interface, and the same atoms of each slab alone, for up to three pairs of endings. The values are those of the pair with the highest work of separation less the cost of its two cuts, which is the potential's less what the bare slabs gain in DFT. Band edges are those of the unstrained bulk crystals in HSE06, plus any spin–orbit shift from r²SCAN in VASP, lined up by the atoms' potentials in each slab's middle, and followed to the interface along any field there.", "check_against_measurements": {"summary": "The valence offsets were compared with published measurements on 103 pairs, whatever face was measured, and the conduction offsets on 40, many of them derived from measured gaps. They were 0.91 and 0.93 eV off (root mean square). Half of the valence offsets were within 0.38 eV, but 19 missed by over 1 eV, and the worst by 3.9 eV. Sorted afterwards, those with a face that is said to be made neutral by a partly filled plane, or with a warning of a field, did no better than predicting no change, and those with a gap of over 6 eV were about 1.2 eV off. The work and the dipole are unchecked. About a fifth of the library was added after this comparison: most of its magnets, ordered alloys and semimetals, every crystal of over 24 atoms, and those with Pr, Nd or a noble gas.", "properties": {"valence offset": {"bar": "missed, with a mean error in a change of 0.92 eV, against a bar of 0.35 and 1.76 for predicting no change", "least_change_taken_as_resolved": "0.95 eV"}, "conduction offset": {"bar": "missed, with a mean error in a change of 0.70 eV, against a bar of 0.35 and 1.42 for predicting no change", "least_change_taken_as_resolved": "0.95 eV"}}}, "warnings": ["Only those faces of CaNb₂O₄ that have small cells were tried, so it may have one of lower energy.", "Nothing tests how far the two crystals would react in time, or whether this interface could be grown. Other faces, endings or oxygen contents can give very different values."], "caution": "Some of these results are doubtful; see the notes after them.", "substrate": {"formula": "CaNb2O4", "space_group": "Pbcm", "lattice_lengths_A": [5.048, 11.88, 5.831], "face": "(010)", "cells_in_the_ending": 1, "outer_planes_before_relaxing": "Ca, O₄ at 1.7 Å, Nb₄ at 3.0 Å (the cut goes through a plane of Ca₂, and leaves it partly filled, with Ca)", "on_the_relaxed_bare_face": "each element's outermost atom lies at a depth of 0.0 Å for Ca, 1.4 Å for O and 2.7 Å for Nb", "hse06_gap_eV": 2.09, "r2scan_rvv10_gap_without_spin_orbit_coupling_eV": 1.5, "spin_orbit_coupling_included": true, "bare_ionisation_energy_eV": 2.4, "bare_electron_affinity_eV": 0.3}, "film": {"formula": "YPO4", "space_group": "I4_1/amd", "lattice_lengths_A": [6.861, 6.861, 6.022], "face": "(110)", "cells_in_the_ending": 1, "outer_planes_before_relaxing": "O₂, YP at 0.9 Å, O₂ at 1.7 Å, O₂ at 2.4 Å", "on_the_relaxed_bare_face": "each element's outermost atom lies at a depth of 0.0 Å for O, 0.8 Å for P and 1.0 Å for Y", "note": "The lattice lengths are the unstrained crystal's, and the bare levels the strained film's.", "hse06_gap_eV": 7.87, "r2scan_rvv10_gap_without_spin_orbit_coupling_eV": 6.61, "spin_orbit_coupling_included": true, "bare_ionisation_energy_eV": 9.16, "bare_electron_affinity_eV": 1.29}, "fit": "2 cells of YPO₄(110) on 2 of CaNb₂O₄(010), with [001] along [001], in 58.9 Å² and 208 atoms; the film is strained by +4.1% and −3.2% in the plane and −1.2% along its normal", "values": {"valence_offset_eV": -6.7, "conduction_offset_eV": -0.92, "work_of_separation_J_per_m2": 0.74, "shortest_distance_across_A": 2.43, "interface_dipole_eV": 0.06, "alignment": "staggered (type II), with the lower conduction edge in YPO₄ and the higher valence edge in CaNb₂O₄"}, "standard_errors": {}, "definitions": {"valence_offset_eV": "The film's valence edge less the substrate's.", "conduction_offset_eV": "The film's conduction edge less the substrate's.", "work_of_separation_J_per_m2": "The energy to part the interface into two relaxed slabs, with the film still strained.", "shortest_distance_across_A": "The shortest distance between an atom of the substrate and one of the film.", "interface_dipole_eV": "How far joining raises the film's levels against the substrate's, from where a common vacuum level puts them."}, "search": ["the learned potential PET-MAD, with D3's dispersion, relaxed 32 placings of 2 pairs of endings, and has a work of separation of 1.36 J/m² for this one", "CaNb₂O₄ ends, before relaxing and in one cell of its face, in Ca, O₄ at 1.7 Å, Nb₄ at 3.0 Å (the cut goes through a plane of Ca₂, and leaves it partly filled, with Ca)", "YPO₄ ends, before relaxing and in one cell of its face, in O₂, YP at 0.9 Å, O₂ at 1.7 Å, O₂ at 2.4 Å"], "other_endings": ["in the same DFT with CaNb₂O₄ ending in Ca, O₄ at 1.6 Å, Nb₄ at 2.9 Å (the cut goes through a plane of Ca₂, and leaves it partly filled, with Ca), which ranks 0.08 J/m² behind: valence offset −6.36 eV, conduction offset −0.58 eV, dipole +0.38 eV and work of separation 0.53 J/m², with a bare ionisation energy of 2.42 eV for CaNb₂O₄ and O–Ca nearest across (its joined cell's furthest atom, of Ca, moved 0.29 Å; less sure, for states deep in a bare slab's gap)"], "bonding": "shortest distance across 2.43 Å (O–Ca, the film's atom first); contacts within 1.17 times their covalent radii and 0.7 Å of both atoms' shortest: O–Ca 6.8 per nm² at 2.43–2.45 Å", "structure": {"cell_A": [[0.0, 5.831, 0.0], [-10.097, 0.0, 0.0], [0.0, 0.0, 57.6]], "symbols": "Ca O O O O Nb Nb Nb Nb O O O O Ca Ca O O O O Nb Nb Nb Nb O O O O Ca Ca O O O O Nb Nb Nb Nb O O O O Ca Ca O O O O Nb Nb Nb Nb O O O O Ca Ca O O O O Nb Nb Nb Nb O O O O Ca Ca O O O O Nb Nb Nb Nb O O O O Ca Ca O O O O Nb Nb Nb Nb O O O O Ca Ca O O O O Nb Nb Nb Nb O O O O Ca O O Y P O O O O Y P O O O O Y P O O O O Y P O O O O Y P O O O O Y P O O O O Y P O O O O Y P O O O O Y P O O O O Y P O O O O Y P O O O O Y P O O O O Y P O O O O Y P O O O O Y P O O O O Y P O O", "substrate_atoms": 112, "positions_from_the_learned_potential_A": [[-0.81, 1.46, 6.92], [-5.03, 2.86, 8.43], [-5.03, 0.05, 8.43], [-2.47, 4.37, 8.42], [-2.45, 1.46, 8.42], [-0.81, 4.37, 9.65], [-3.32, 5.82, 9.68], [-3.32, 2.93, 9.68], [-0.82, 1.46, 9.8], [-2.47, 4.37, 10.95], [-2.52, 1.46, 11.01], [-5.01, 2.96, 11.05], [-5.0, 5.79, 11.05], [-4.08, 1.46, 12.62], [-0.97, 4.37, 12.71], [-0.04, 2.89, 14.3], [-0.04, 0.03, 14.3], [-2.56, 4.37, 14.33], [-2.59, 1.46, 14.37], [-4.24, 4.37, 15.59], [-1.74, 0.0, 15.64], [-1.74, 2.92, 15.64], [-4.24, 1.46, 15.68], [-2.59, 4.37, 16.9], [-2.56, 1.46, 16.94], [-0.04, 2.94, 16.97], [-0.04, 5.8, 16.97], [-0.97, 1.46, 18.56], [-4.08, 4.37, 18.65], [-5.01, 2.89, 20.24], [-5.01, 0.03, 20.24], [-2.49, 4.37, 20.27], [-2.46, 1.46, 20.31], [-0.8, 4.37, 21.53], [-3.31, 0.0, 21.58], [-3.31, 2.92, 21.58], [-0.8, 1.46, 21.62], [-2.46, 4.37, 22.84], [-2.49, 1.46, 22.88], [-5.01, 2.94, 22.91], [-5.01, 5.8, 22.91], [-4.08, 1.46, 24.5], [-0.97, 4.37, 24.59], [-0.04, 2.89, 26.17], [-0.03, 0.01, 26.13], [-2.55, 4.35, 26.21], [-2.57, 1.47, 26.24], [-4.24, 4.36, 27.46], [-1.71, 0.0, 27.48], [-1.73, 2.9, 27.53], [-4.25, 1.47, 27.52], [-2.57, 4.38, 28.78], [-2.57, 1.44, 28.8], [-0.02, 2.93, 28.77], [-0.04, 5.81, 28.72], [-3.42, 5.81, 30.28], [-5.86, 1.46, 6.92], [-10.08, 2.86, 8.43], [-10.08, 0.05, 8.43], [-7.52, 4.37, 8.42], [-7.5, 1.46, 8.42], [-5.86, 4.37, 9.65], [-8.37, 5.82, 9.68], [-8.37, 2.93, 9.68], [-5.87, 1.46, 9.8], [-7.51, 4.37, 10.95], [-7.56, 1.46, 11.01], [-10.05, 2.96, 11.05], [-10.05, 5.79, 11.05], [-9.13, 1.46, 12.62], [-6.01, 4.37, 12.71], [-5.09, 2.89, 14.3], [-5.09, 0.03, 14.3], [-7.61, 4.37, 14.33], [-7.64, 1.46, 14.37], [-9.29, 4.37, 15.59], [-6.79, 0.0, 15.64], [-6.79, 2.92, 15.64], [-9.29, 1.46, 15.68], [-7.64, 4.37, 16.9], [-7.61, 1.46, 16.94], [-5.09, 2.94, 16.97], [-5.09, 5.8, 16.97], [-6.01, 1.46, 18.56], [-9.13, 4.37, 18.65], [-10.06, 2.89, 20.24], [-10.06, 0.03, 20.24], [-7.54, 4.37, 20.27], [-7.51, 1.46, 20.31], [-5.85, 4.37, 21.53], [-8.36, 0.0, 21.58], [-8.36, 2.92, 21.58], [-5.85, 1.46, 21.62], [-7.51, 4.37, 22.84], [-7.54, 1.46, 22.88], [-10.06, 2.94, 22.91], [-10.06, 5.8, 22.91], [-9.13, 1.46, 24.5], [-6.01, 4.37, 24.59], [-5.08, 2.89, 26.13], [-5.09, 0.02, 26.17], [-7.6, 4.38, 26.21], [-7.62, 1.44, 26.24], [-9.29, 4.38, 27.46], [-6.78, 0.0, 27.53], [-6.76, 2.9, 27.48], [-9.3, 1.44, 27.52], [-7.62, 4.36, 28.77], [-7.61, 1.47, 28.81], [-5.09, 2.93, 28.72], [-5.07, 5.81, 28.77], [-8.47, 2.94, 30.28], [-9.2, 4.76, 50.68], [-2.7, 3.99, 50.68], [-8.48, 2.91, 49.63], [-3.43, 2.91, 49.87], [-7.53, 4.95, 48.97], [-4.38, 3.79, 48.97], [-6.84, 2.38, 48.17], [-5.07, 0.53, 48.17], [-5.96, 4.37, 47.36], [-5.96, 1.46, 47.32], [-5.11, 2.4, 46.47], [-6.81, 0.51, 46.47], [-4.29, 4.89, 45.8], [-7.63, 3.85, 45.81], [-3.43, 2.91, 44.94], [-8.48, 2.91, 44.94], [-2.56, 4.89, 44.09], [-9.35, 3.85, 44.08], [-6.82, 5.3, 43.4], [-5.09, 3.44, 43.4], [-5.95, 1.45, 42.54], [-5.95, 4.37, 42.54], [-5.09, 5.31, 41.69], [-6.82, 3.43, 41.69], [-9.34, 4.89, 41.0], [-2.57, 3.85, 41.01], [-8.48, 2.91, 40.15], [-3.43, 2.91, 40.15], [-7.61, 4.89, 39.29], [-4.3, 3.85, 39.29], [-6.82, 2.39, 38.61], [-5.09, 0.52, 38.61], [-5.95, 4.37, 37.75], [-5.95, 1.45, 37.75], [-5.11, 2.39, 36.84], [-6.8, 0.52, 36.85], [-4.3, 4.89, 36.15], [-7.61, 3.85, 36.15], [-3.43, 2.91, 35.39], [-8.48, 2.91, 35.32], [-2.58, 4.89, 34.45], [-9.33, 3.85, 34.44], [-6.89, 5.26, 33.64], [-5.02, 3.48, 33.63], [-5.96, 1.46, 33.12], [-5.96, 4.37, 32.76], [-5.18, 5.42, 31.94], [-6.75, 3.32, 31.96], [-4.15, 1.84, 50.68], [-7.75, 1.07, 50.68], [-3.43, 5.83, 49.63], [-8.48, 5.83, 49.87], [-2.48, 2.04, 48.97], [-9.43, 0.87, 48.97], [-1.79, 5.3, 48.17], [-0.02, 3.45, 48.17], [-0.91, 1.46, 47.36], [-0.91, 4.37, 47.32], [-0.06, 5.32, 46.47], [-1.76, 3.42, 46.47], [-9.33, 1.97, 45.8], [-2.58, 0.94, 45.81], [-8.48, 5.83, 44.94], [-3.43, 5.83, 44.94], [-7.61, 1.98, 44.09], [-4.3, 0.93, 44.08], [-1.77, 2.39, 43.4], [-0.04, 0.52, 43.4], [-0.91, 4.37, 42.54], [-0.91, 1.45, 42.54], [-0.04, 2.39, 41.69], [-1.77, 0.52, 41.69], [-4.3, 1.98, 41.0], [-7.62, 0.93, 41.01], [-3.43, 5.83, 40.15], [-8.48, 5.83, 40.15], [-2.56, 1.98, 39.29], [-9.35, 0.93, 39.29], [-1.77, 5.3, 38.61], [-0.04, 3.44, 38.61], [-0.91, 1.45, 37.75], [-0.91, 4.37, 37.75], [-0.06, 5.3, 36.85], [-1.75, 3.44, 36.85], [-9.35, 1.98, 36.15], [-2.57, 0.93, 36.15], [-8.48, 5.83, 35.39], [-3.43, 5.83, 35.32], [-7.63, 1.97, 34.45], [-4.28, 0.94, 34.44], [-1.84, 2.34, 33.64], [-10.07, 0.57, 33.64], [-0.91, 4.37, 33.12], [-0.91, 1.45, 32.76], [-0.13, 2.51, 31.95], [-1.69, 0.4, 31.96]], "relaxed_positions_A": [[-0.81, 1.46, 6.92], [-5.03, 2.86, 8.43], [-5.03, 0.05, 8.43], [-2.47, 4.37, 8.42], [-2.45, 1.46, 8.42], [-0.81, 4.37, 9.65], [-3.32, 5.82, 9.68], [-3.32, 2.93, 9.68], [-0.82, 1.46, 9.8], [-2.47, 4.37, 10.95], [-2.52, 1.46, 11.01], [-5.01, 2.96, 11.05], [-5.0, 5.79, 11.05], [-4.08, 1.46, 12.62], [-0.97, 4.37, 12.71], [-0.04, 2.89, 14.3], [-0.04, 0.03, 14.3], [-2.56, 4.37, 14.33], [-2.59, 1.46, 14.37], [-4.24, 4.37, 15.59], [-1.74, 0.0, 15.64], [-1.74, 2.92, 15.64], [-4.24, 1.46, 15.68], [-2.59, 4.37, 16.9], [-2.56, 1.46, 16.94], [-0.04, 2.94, 16.97], [-0.04, 5.8, 16.97], [-0.97, 1.46, 18.56], [-4.08, 4.37, 18.65], [-5.01, 2.89, 20.24], [-5.01, 0.03, 20.24], [-2.49, 4.37, 20.27], [-2.46, 1.46, 20.31], [-0.8, 4.37, 21.53], [-3.31, 0.0, 21.58], [-3.31, 2.92, 21.58], [-0.8, 1.46, 21.62], [-2.46, 4.37, 22.84], [-2.49, 1.46, 22.88], [-5.01, 2.94, 22.91], [-5.01, 5.8, 22.91], [-4.08, 1.46, 24.5], [-0.97, 4.37, 24.59], [-0.04, 2.9, 26.17], [-0.03, 0.02, 26.15], [-2.55, 4.37, 26.22], [-2.59, 1.47, 26.25], [-4.24, 4.37, 27.48], [-1.72, 0.01, 27.49], [-1.73, 2.91, 27.54], [-4.26, 1.48, 27.53], [-2.58, 4.39, 28.79], [-2.58, 1.44, 28.81], [-0.03, 2.94, 28.78], [-0.05, 5.81, 28.73], [-3.42, 5.81, 30.25], [-5.86, 1.46, 6.92], [-10.08, 2.86, 8.43], [-10.08, 0.05, 8.43], [-7.52, 4.37, 8.42], [-7.5, 1.46, 8.42], [-5.86, 4.37, 9.65], [-8.37, 5.82, 9.68], [-8.37, 2.93, 9.68], [-5.87, 1.46, 9.8], [-7.51, 4.37, 10.95], [-7.56, 1.46, 11.01], [-10.05, 2.96, 11.05], [-10.05, 5.79, 11.05], [-9.13, 1.46, 12.62], [-6.01, 4.37, 12.71], [-5.09, 2.89, 14.3], [-5.09, 0.03, 14.3], [-7.61, 4.37, 14.33], [-7.64, 1.46, 14.37], [-9.29, 4.37, 15.59], [-6.79, 0.0, 15.64], [-6.79, 2.92, 15.64], [-9.29, 1.46, 15.68], [-7.64, 4.37, 16.9], [-7.61, 1.46, 16.94], [-5.09, 2.94, 16.97], [-5.09, 5.8, 16.97], [-6.01, 1.46, 18.56], [-9.13, 4.37, 18.65], [-10.06, 2.89, 20.24], [-10.06, 0.03, 20.24], [-7.54, 4.37, 20.27], [-7.51, 1.46, 20.31], [-5.85, 4.37, 21.53], [-8.36, 0.0, 21.58], [-8.36, 2.92, 21.58], [-5.85, 1.46, 21.62], [-7.51, 4.37, 22.84], [-7.54, 1.46, 22.88], [-10.06, 2.94, 22.91], [-10.06, 5.8, 22.91], [-9.13, 1.46, 24.5], [-6.01, 4.37, 24.59], [-5.08, 2.9, 26.16], [-5.09, 0.02, 26.17], [-7.6, 4.39, 26.22], [-7.64, 1.45, 26.25], [-9.29, 4.39, 27.47], [-6.78, 0.01, 27.54], [-6.77, 2.91, 27.5], [-9.31, 1.45, 27.53], [-7.63, 4.36, 28.78], [-7.62, 1.48, 28.82], [-5.09, 2.94, 28.73], [-5.07, 5.83, 28.78], [-8.47, 2.94, 30.25], [-9.2, 4.74, 50.57], [-2.7, 3.97, 50.57], [-8.48, 2.9, 49.51], [-3.43, 2.9, 49.76], [-7.53, 4.94, 48.86], [-4.38, 3.77, 48.86], [-6.84, 2.37, 48.06], [-5.07, 0.52, 48.06], [-5.96, 4.36, 47.25], [-5.96, 1.44, 47.21], [-5.11, 2.39, 46.35], [-6.8, 0.49, 46.36], [-4.29, 4.87, 45.69], [-7.63, 3.84, 45.69], [-3.43, 2.9, 44.83], [-8.48, 2.9, 44.83], [-2.56, 4.88, 43.97], [-9.34, 3.83, 43.97], [-6.82, 5.29, 43.29], [-5.09, 3.42, 43.28], [-5.95, 1.44, 42.43], [-5.95, 4.36, 42.43], [-5.09, 5.29, 41.57], [-6.82, 3.42, 41.58], [-9.34, 4.88, 40.89], [-2.57, 3.83, 40.89], [-8.48, 2.9, 40.03], [-3.43, 2.9, 40.04], [-7.61, 4.88, 39.18], [-4.3, 3.83, 39.18], [-6.82, 2.37, 38.49], [-5.09, 0.51, 38.49], [-5.95, 4.36, 37.64], [-5.95, 1.44, 37.64], [-5.1, 2.38, 36.77], [-6.81, 0.5, 36.77], [-4.29, 4.87, 36.11], [-7.62, 3.85, 36.1], [-3.43, 2.9, 35.22], [-8.48, 2.9, 35.25], [-2.56, 4.88, 34.39], [-9.35, 3.83, 34.4], [-6.86, 5.27, 33.62], [-5.05, 3.44, 33.63], [-5.95, 1.44, 32.91], [-5.95, 4.35, 32.74], [-5.14, 5.37, 31.94], [-6.76, 3.34, 31.93], [-4.15, 1.83, 50.57], [-7.75, 1.06, 50.57], [-3.43, 5.81, 49.51], [-8.48, 5.82, 49.76], [-2.48, 2.02, 48.86], [-9.43, 0.86, 48.86], [-1.79, 5.28, 48.06], [-0.02, 3.43, 48.06], [-0.91, 1.44, 47.25], [-0.91, 4.36, 47.21], [-0.06, 5.3, 46.35], [-1.76, 3.41, 46.36], [-9.33, 1.96, 45.69], [-2.58, 0.92, 45.69], [-8.48, 5.81, 44.83], [-3.43, 5.81, 44.83], [-7.61, 1.96, 43.97], [-4.3, 0.92, 43.97], [-1.77, 2.37, 43.29], [-0.04, 0.51, 43.28], [-0.91, 4.36, 42.43], [-0.91, 1.44, 42.43], [-0.04, 2.38, 41.57], [-1.77, 0.5, 41.58], [-4.3, 1.96, 40.89], [-7.62, 0.92, 40.89], [-3.43, 5.81, 40.03], [-8.48, 5.81, 40.04], [-2.56, 1.96, 39.18], [-9.34, 0.92, 39.18], [-1.77, 5.29, 38.49], [-0.04, 3.42, 38.49], [-0.91, 1.44, 37.64], [-0.91, 4.36, 37.64], [-0.05, 5.3, 36.77], [-1.76, 3.41, 36.77], [-9.33, 1.95, 36.11], [-2.58, 0.93, 36.1], [-8.48, 5.81, 35.22], [-3.43, 5.81, 35.25], [-7.61, 1.97, 34.39], [-4.31, 0.91, 34.4], [-1.81, 2.35, 33.63], [-10.1, 0.53, 33.64], [-0.9, 4.35, 32.93], [-0.9, 1.44, 32.74], [-0.09, 2.46, 31.94], [-1.71, 0.42, 31.93]], "largest_force_eV_per_A": 0.073}, "notes_on_the_results": {"warnings": ["Alone, the slab of CaNb₂O₄ has states deep in its gap, as a face that isn't fully reconstructed does. Its bare levels, the dipole and the work may therefore be far from a real surface's, and so may the line-up where the crystals hardly bond.", "The joined cell has rearranged, moving an atom of Ca in CaNb₂O₄ by 1.6 Å, and another search could end elsewhere.", "Alone, the slab of CaNb₂O₄ has rearranged, moving an atom of Ca by 1.6 Å, much as in the joined cell. Its bare levels are that slab's, and the work is measured against it."]}, "run_times": ["structure search with the learned potential PET-MAD and D3 (208 atoms): 348 s on 16 vCPUs (Intel Xeon).", "r²SCAN+rVV10 potentials and edges of a bulk crystal in our DFT code, 2 runs (12 to 28 atoms): 12 to 15 s each on 16 vCPUs (Intel Xeon).", "HSE06 band edges of a bulk crystal in our DFT code (28 atoms): 9 s on 60 vCPUs (AMD EPYC).", "HSE06 band edges of a bulk crystal in our DFT code (12 atoms): 9 s on 16 vCPUs (AMD EPYC).", "r²SCAN+rVV10 relaxation of a slab in our DFT code, 5 runs (112 to 208 atoms): 1,495 to 15,956 s each on 16 vCPUs (Intel Xeon).", "r²SCAN+rVV10 single point of a slab in our DFT code, 4 runs (112 to 208 atoms): 318 to 2,162 s each on 16 vCPUs (AMD EPYC, Intel Xeon).", "r²SCAN+rVV10 relaxation of a slab in our DFT code (96 atoms): 129 s on 16 vCPUs (Intel Xeon).", "r²SCAN+rVV10 single point of a slab in our DFT code (96 atoms): 95 s on 16 vCPUs (Intel Xeon)."]}